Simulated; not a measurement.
{"series": "Thermal ALD from MoCl4 and HCOOH", "what_changes": "the film or its face", "about": "These values are gathered from the members' own records, and the series may have further members that aren't given here. A pair of members is compared in the methods that have both. The methods disagree on it if two put it in opposite orders, each by more than any stated margin, and it's otherwise too close to tell if one is within that margin. Signs are counted likewise. A percentage is null where the mean size is within the margin. Agreement between methods doesn't show that they're right.", "quantities": [{"quantity": "the width of the film's window of self-limited growth up to 400 °C, in K (25 for each temperature in it)", "methods_and_checks": ["Our own mean-field simulations of thermal ALD on one face of the film, every 25 °C from 50 to 650 °C, with rate constants from plane-wave DFT: rev-vdW-DF2's structures and vibrations, and each functional's single points. Doses are 10 Pa of the precursor for 2 s and 100 Pa of each co-reactant for 10 s. optB88-vdW is close kin to rev-vdW-DF2, and RPBE has no dispersion, which can give a molecule a false barrier to landing. The model has only the film's own surface and buries free carbon only where a quantity says so, so it can miss the decomposition that ends a real window. It assumes that by-products never return, so that an uphill cycle can run, that a dose of Si or B limits itself, and that just one layer of a compound film can react in a cycle, and mixes freely. It also assumes that H and a co-reactant's own species don't crowd the precursor's, though in DFT's layers they do. Many windows rest on that, so a note gives rev-vdW-DF2's value with shared crowding where it differs. Each cycle has its own list of steps, whose choice can change a carbon-bearing precursor's growth hundreds of times, and decide whether there is any. A full layer can jam, since a step's products need their whole size in it, which can give a false lack of growth. Growth can be very sensitive to those sizes: making one residue 7% smaller cut one cycle's a hundredfold, and giving fragments that differ only in H their own sizes, in place of one, moved some onsets by over 200 K, in several functionals alike. Growth counts as the film's where it's near its composition, the precursor doesn't go on depositing with its residues, and no one foreign solid stays favoured, with over one atom a nm² of its foreign elements on the face, through all the doses (in unlimited growth, the precursor's) of the last cycle, or of most of the last ones where they swing. One usually is after some dose, so a real film may be impure. Growth doesn't count as self-limited where a longer dose of the precursor, or of a co-reactant with Al or Zn, was found to raise the deposit steeply, to several layers. All four functionals put every checked deposition from a halide, a carbonyl or RuO4 too far uphill, by about half of its enthalpy's mean size, so a lack of growth, or etching, may be false even where they agree. This model missed our pass mark against published processes (70% of each outcome right, and temperatures within 50 K, better than guessing their median and 75% in order). So did an earlier version, whose cases guided its changes. It ran at its own doses, on flat faces, and is fitted to no case, but wasn't built blind to any. Growth counted, self-limited or not, at any temperature that the paper tried, unless one foreign solid stayed favoured. The figures are rev-vdW-DF2's. Its new cases are too few for a pass. Of 6 processes that grew the metal, it grew it in 3, but all of those are just old cases with one more dose. In 6 that grew an oxide or a nitride, it grew no metal, but nothing else either. For 7 precursors, its temperatures of decomposition were a mean 219 K from the published ones (42% of the absolute temperature; +162 K with its sign), or 120 K (23%; +40 K) if their carbon can become graphite, against 85 K for guessing their median. Many of the published ones are only upper bounds, and one is disputed. On the old cases, which are no test of the changes, it grew the metal in 19 of the 24 that did (RPBE in 4, and rev-vdW-DF2 in 2 if every adsorbate crowds every other), and wrongly in 3 of the 11 that didn't. It was off by 78 K (16%; +58 K) in 18 lowest reported temperatures of growth, against 47 K for guessing, and by 267 K (50%; +255 K) in 8 of decomposition, or 126 K (24%; +37 K) with graphite, against 86 K. Temperatures outside 50 to 650 °C count as those ends, and without graphite 9 of the 15 precursors didn't decompose below 650 °C. Most of the processes that grew the metal burn the ligands of Ru, Rh or Ir, and none confirms the model's growth from a chloride, or of a silicide or an aluminide. The model also missed our pass mark on published processes for Co, Cu, Ni, Pt, W and four nitrides, with no silicide or aluminide among them. They were listed beforehand, but the model was then changed after runs on closely related cycles, and a few weren't calculated. In rev-vdW-DF2 it grew the metal in 13 of 15 that did (7 if every adsorbate crowds every other, and 4 in RPBE), though two of those were only a Cu precursor's own decomposition. The count stayed at 13 until more of nitrogen's steps were added, which made it 14, but that came after these results had been seen, so the gain is no test. It grew the metal in just 2 of 12 more that had been set aside as poorer tests. It grew a conducting nitride in 2 of 10 that did, and only from 450 °C. Of 28 that gave an oxide, another nitride or nothing, it wrongly grew the conductor in 11 (4 with that crowding), and nothing in 14. With O₂ or O₃ as the only co-reactant, all 12 processes of Co, Cu, Ni and W really gave oxides, but it gave the metal in 7. It was off by a mean 122 K (23% of the absolute temperature; +89 K with its sign) in 11 lowest reported temperatures of growth, most of all on the nitrides, against 79 K for guessing their median. In 11 temperatures of decomposition, many only bounds and none on Cu or Ni, it was off by 264 K (51%; +264 K), or 135 K (26%; +84 K) with graphite, against 66 K. Those figures count as 650 °C the 2 that didn't grow below that, and the 7 that didn't decompose (1 with graphite)."], "members": [{"member": "Mo(110)", "note": "At 325 to 375 °C in RPBE the cycles don't settle, but swing, and their mean is given. Such swings need the model's uniform layer, and may not be real. Up to 400 °C the film is etched as MoO2Cl2 in only some functionals (350 to 400 °C in RPBE), so that may be their error.", "rev-vdW-DF2": 0.0, "r²SCAN+rVV10": 0.0, "optB88-vdW": 0.0, "RPBE": 0.0}, {"member": "Mo(111)", "note": "MoO2 leaves as fast as its vapour pressure in the model allows at 625 to 650 °C in RPBE. That rate is an upper bound, and the pressure can be several powers of ten off, so any etching, onset or end of growth there is unsure. At 225 °C in r²SCAN+rVV10 the cycles don't settle, but swing, and their mean is given. Such swings need the model's uniform layer, and may not be real. Near or below the simulated amounts of O*, DFT's layers rebuild the face or react, so their saturation is unsure, and a real face may go on reacting.", "rev-vdW-DF2": 0.0, "r²SCAN+rVV10": 0.0, "optB88-vdW": 0.0, "RPBE": 0.0}, {"member": "Mo(321)", "note": "In the model all sites are alike, and each fragment and top has the best place that was found, so on this face every site can act as the step's edge, and the terraces have no paths of their own. At 375 to 400 °C in r²SCAN+rVV10 the cycles don't settle, but swing, and their mean is given. Such swings need the model's uniform layer, and may not be real.", "rev-vdW-DF2": 0.0, "r²SCAN+rVV10": 0.0, "optB88-vdW": 0.0, "RPBE": 0.0}], "agreement": {"margin": 25.0, "all methods but RPBE": {"on_each_member's_sign": {"agree": 0, "disagree": 0, "too_close_to_tell": 3}, "on_each_pair's_order": {"agree": 0, "disagree": 0, "too_close_to_tell": 3}}, "all methods": {"on_each_member's_sign": {"agree": 0, "disagree": 0, "too_close_to_tell": 3}, "on_each_pair's_order": {"agree": 0, "disagree": 0, "too_close_to_tell": 3}}, "r²SCAN+rVV10 against rev-vdW-DF2": {"on_each_member's_sign": {"agree": 0, "disagree": 0, "too_close_to_tell": 3}, "on_each_pair's_order": {"agree": 0, "disagree": 0, "too_close_to_tell": 3}, "mean_difference": 0.0, "mean_absolute_difference_as_percent_of_the_mean_size": null, "mean_absolute_difference_in_changes_between_members_as_percent_of_their_mean_size": null}, "optB88-vdW against rev-vdW-DF2": {"on_each_member's_sign": {"agree": 0, "disagree": 0, "too_close_to_tell": 3}, "on_each_pair's_order": {"agree": 0, "disagree": 0, "too_close_to_tell": 3}, "mean_difference": 0.0, "mean_absolute_difference_as_percent_of_the_mean_size": null, "mean_absolute_difference_in_changes_between_members_as_percent_of_their_mean_size": null}, "RPBE against rev-vdW-DF2": {"on_each_member's_sign": {"agree": 0, "disagree": 0, "too_close_to_tell": 3}, "on_each_pair's_order": {"agree": 0, "disagree": 0, "too_close_to_tell": 3}, "mean_difference": 0.0, "mean_absolute_difference_as_percent_of_the_mean_size": null, "mean_absolute_difference_in_changes_between_members_as_percent_of_their_mean_size": null}}}]}